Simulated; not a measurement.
{"formula": "Y3Pd2Au", "space_group": "P2_1/m", "property": "orbital make-up of the electronic states", "method": {"name": "r²SCAN, with Löwdin's projections of the states", "program": "our DFT code", "known_error": "In our tests on 61 crystals, our DFT code and VASP agreed within 0.05 eV on a centre and 1 point on a share nine times in ten, but another choice of orbitals often changes a share by 10 to 60% of itself, and typically moves a centre by 0.1 eV, or by 0.3 for an early metal's d and 0.7 for a metal's p."}, "notes": ["Our DFT code projects the states on free atoms' orbitals, made orthogonal by Löwdin's method, and our own script averages over energy, so counts and shares are approximate.", "A shell's centre is the mean energy of the middle 80% of its filled states, over all its element's atoms, and its marks are the means around their 10% and 90% points. Its count includes its share of the bonds, so a formally empty shell has one too.", "Energies are from the Fermi level, and states are counted down to −12 eV, or −17 for Y 4d. A shell may have gaps between its marks, so its centre is a mean and needn't be a level. Weight in a distant band can pull a mark far out, and the centre too.", "Densities of states are of both spins, and are converged to about 5%, except beside narrow peaks and in dips. Those at the Fermi level are averaged over about 0.1 eV, so beside a steep edge they take in its tail.", "The rest of the states lies in shells that aren't named, such as most elements' outer s, or in no orbital, as between the atoms. Most metals' empty p shells aren't projected on, so their neighbours' counts and shares take in part of that weight.", "The d shell of Y is wide enough to take in part of the neighbours' states, so its weight in the filled states and at the Fermi level can be too high.", "These states are calculated without spin–orbit coupling, which would split Au 5d."], "values": {"filled_shells": {"Y 4d": {"electrons_per_atom": 2.0, "centre_eV": -2.23, "lower_mark_eV": -5.2, "upper_mark_eV": -0.2}, "Pd 4d": {"electrons_per_atom": 9.3, "centre_eV": -3.34, "lower_mark_eV": -4.3, "upper_mark_eV": -2.6}, "Au 5d": {"electrons_per_atom": 9.5, "centre_eV": -5.39, "lower_mark_eV": -5.7, "upper_mark_eV": -4.3}}, "states_at_the_fermi_level_per_eV_per_atom": 0.64, "mean_states_per_eV_per_atom_in_ranges_from_the_fermi_level": {"−1.5 to 0 eV": 0.44, "−0.3 to 0 eV": 0.62, "0 to 0.3 eV": 0.64, "0 to 1.5 eV": 0.79}, "shares_at_the_fermi_level_percent": {"Y 4d": 67, "Pd 4d": 6, "Au 5d": 1, "the rest": 26}, "states_at_the_fermi_level_per_eV_per_atom_of_its_element": {"Y 4d": 0.85, "Pd 4d": 0.11, "Au 5d": 0.048}}, "structure": {"cell": {"a": 5.585, "b": 4.618, "c": 10.701, "beta": 96.85}, "sites": [["Y", "2e", 0.0928, 0.25, 0.2926], ["Y", "2e", 0.2488, 0.25, 0.9551], ["Y", "2e", 0.3818, 0.25, 0.6192], ["Pd", "2e", 0.5835, 0.25, 0.1977], ["Pd", "2e", 0.8537, 0.25, 0.5258], ["Au", "2e", 0.731, 0.25, 0.8578]], "relaxed_in": "r²SCAN", "starting_structure": "a guess, made by putting other elements into another crystal's structure, and relaxing or resizing it with learned potentials"}, "ground_state": {"method": "r²SCAN", "program": "our DFT code", "energy_above_hull_meV_per_atom": 0, "magnetic_order": "none"}, "notes_on_the_results": {"notes": ["Within 1.5 eV of the Fermi level the density of states, per eV and atom and averaged over about 0.1 eV, is highest (0.98) at +0.65 eV. Within 1.5 eV of the Fermi level it is lowest (0.14) at −1.45 eV."]}, "run_times": {"this_property": ["Our DFT code, r²SCAN single point with density of states (12 atoms, 224 k-points, 1,176-point k-mesh for the density of states): 61 s on 16 vCPUs (AMD EPYC)."]}}